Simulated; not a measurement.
{"material": "F-43m BeS(110) on Ia-3d Y₃Al₅O₁₂(110)", "family": "junctions of semiconductors and insulators", "design": {"substrate": "Y3Al5O12", "film": "BeS", "fit": 1}, "method": "One abrupt interface between two stoichiometric slabs in vacuum, at 0 K, with the film strained to the substrate. Indices are on the axes of each space group's standard setting. Each crystal was relaxed beforehand in r²SCAN+rVV10 in VASP. The learned potential PET-MAD ranked its faces and endings, and with D3 chose the arrangement, and but for magnetic metals and some other magnets set the film's thinning and inner displacements and each slab's far face, which DFT holds as they are. r²SCAN+rVV10 in our DFT code (PAW, 480 eV, dipole correction) relaxed up to 6 Å on each side of the interface, and the same atoms of each slab alone, for up to three pairs of endings. The values are those of the pair with the highest work of separation less the cost of its two cuts, which is the potential's less what the bare slabs gain in DFT. That pair's bare substrate is then looked up in a table, made once beforehand, of the slabs that this library's calculations relaxed for the same cut of that face. The lowest in the same cell and on the same k-mesh is taken, unless one on another mesh, or in a smaller cell that tiles this one, is clearly lower. Any with more paired anions is passed over. The table's slab is run as it stands, in this cell and on this k-mesh, and here it's 0.26 J/m² lower than the search's own. So the work of separation, the substrate's bare levels and the dipole are that slab's. The bare film is the search's own, and may not be its lowest. The field that carries the joined cell's band edges to the interface is still fitted with the search's own slab. Band edges are those of the unstrained bulk crystals in HSE06, plus any spin–orbit shift, lined up by the atoms' potentials in each slab's middle, and followed to the interface along any field there. The spin–orbit shifts of Y₃Al₅O₁₂ are from r²SCAN in VASP.", "check_against_measurements": {"summary": "The valence offsets were compared with published measurements on 103 pairs, whatever face was measured, and the conduction offsets on 40, many of them derived from measured gaps. They were 0.91 and 0.93 eV off (root mean square). Half of the valence offsets were within 0.38 eV, but 19 missed by over 1 eV, and the worst by 3.9 eV. Sorted afterwards, those with a face that is said to be made neutral by a partly filled plane, or with a warning of a field, did no better than predicting no change, and those with a gap of over 6 eV were about 1.2 eV off. The work and the dipole are unchecked. About a fifth of the library was added after this comparison: most of its magnets, ordered alloys and semimetals, every crystal of over 24 atoms, and those with Pr, Nd or a noble gas.", "properties": {"valence offset": {"bar": "missed, with a mean error in a change of 0.92 eV, against a bar of 0.35 and 1.76 for predicting no change", "least_change_taken_as_resolved": "0.95 eV"}, "conduction offset": {"bar": "missed, with a mean error in a change of 0.70 eV, against a bar of 0.35 and 1.42 for predicting no change", "least_change_taken_as_resolved": "0.95 eV"}}}, "known_limit": "Our DFT code often warns that a k-mesh, which is shifted off Γ, lacks the crystal's symmetry. For 107 bulk crystals with that warning, the HSE06 gaps were within 0.1 eV of VASP's. Its effect on the slabs is untested.", "warnings": ["Only those faces of Y₃Al₅O₁₂ that have small cells were tried, so it may have one of lower energy.", "Nothing tests how far the two crystals would react in time, or whether this interface could be grown. Other faces, endings or oxygen contents can give very different values."], "caution": "Some of these results are doubtful; see the notes after them.", "substrate": {"formula": "Y3Al5O12", "space_group": "Ia-3d", "lattice_lengths_A": [11.98, 11.98, 11.98], "face": "(110)", "cells_in_the_ending": 1, "outer_planes_before_relaxing": "O, YAl at 0.4 Å, O₃ at 1.0 Å, Y₂Al₂O₄ at 1.6 Å (the cut goes through a plane of O₄, and leaves it partly filled, with O)", "on_the_relaxed_bare_face": "each element's outermost atom lies at a depth of 0.0 Å for O, 0.6 Å for Y and 0.7 Å for Al", "hse06_gap_eV": 6.25, "r2scan_rvv10_gap_without_spin_orbit_coupling_eV": 5.06, "spin_orbit_coupling_included": true, "bare_ionisation_energy_eV": 7.45, "bare_electron_affinity_eV": 1.2}, "film": {"formula": "BeS", "space_group": "F-43m", "lattice_lengths_A": [4.865, 4.865, 4.865], "face": "(110)", "cells_in_the_ending": 1, "outer_planes_before_relaxing": "BeS, BeS at 1.7 Å", "on_the_relaxed_bare_face": "each element's outermost atom lies at a depth of 0.0 Å for S and 0.5 Å for Be", "note": "The lattice lengths are the unstrained crystal's, and the bare levels the strained film's.", "hse06_gap_eV": 4.08, "r2scan_rvv10_gap_without_spin_orbit_coupling_eV": 3.53, "spin_orbit_coupling_included": false, "bare_ionisation_energy_eV": 7.2, "bare_electron_affinity_eV": 3.12}, "fit": "6 cells of BeS(110) on 1 of Y₃Al₅O₁₂(110), with [1-10] along [1-1-1], in 101.5 Å² and 332 atoms; the film is strained by +0.5% and +0.5% in the plane and −0.1% along its normal", "values": {"valence_offset_eV": 2.4, "conduction_offset_eV": 0.23, "work_of_separation_J_per_m2": 1.48, "shortest_distance_across_A": 1.56, "interface_dipole_eV": 2.15, "alignment": "staggered (type II), with the lower conduction edge in Y₃Al₅O₁₂ and the higher valence edge in BeS"}, "standard_errors": {}, "definitions": {"valence_offset_eV": "The film's valence edge less the substrate's.", "conduction_offset_eV": "The film's conduction edge less the substrate's.", "work_of_separation_J_per_m2": "The energy to part the interface into two relaxed slabs, with the film still strained.", "shortest_distance_across_A": "The shortest distance between an atom of the substrate and one of the film.", "interface_dipole_eV": "How far joining raises the film's levels against the substrate's, from where a common vacuum level puts them."}, "search": ["the learned potential PET-MAD, with D3's dispersion, relaxed 32 placings, and has a work of separation of 1.80 J/m² for this one, against its own bare slabs", "Y₃Al₅O₁₂ ends, before relaxing and in one cell of its face, in O, YAl at 0.4 Å, O₃ at 1.0 Å, Y₂Al₂O₄ at 1.6 Å (the cut goes through a plane of O₄, and leaves it partly filled, with O)", "BeS ends, before relaxing and in one cell of its face, in BeS, BeS at 1.7 Å"], "other_endings": [], "bonding": "shortest distance across 1.56 Å (Be–O, the film's atom first); contacts within 1.17 times their covalent radii and 0.7 Å of both atoms' shortest: Be–O 4.9 per nm² at 1.56–1.71 Å, S–Al 2.0 per nm² at 2.25–2.31 Å, S–Y 3.0 per nm² at 2.59–3.11 Å", "structure": {"cell_A": [[10.375, 0.0, 0.0], [-3.458, 9.782, 0.0], [0.0, 0.0, 53.76]], "symbols": "O Y Al O O O Y Y Al Al O O O O O O O O Al Al Al Al O O O O O O O O Y Y Al Al O O O O Y Y Al Al O O O O Y Y Al Al O O O O O O O O Al Al Al Al O O O O O O O O Y Y Al Al O O O O Y Y Al Al O O O O Y Y Al Al O O O O O O O O Al Al Al Al O O O O O O O O Y Y Al Al O O O O Y Y Al Al O O O O Y Y Al Al O O O O O O O O Al Al Al Al O O O O O O O O Y Y Al Al O O O O Y Y Al Al O O O O Y Y Al Al O O O O O O O O Al Al Al Al O O O O O O O O Y Y Al Al O O O Y Al O Be S Be S Be S Be S Be S Be S Be S Be S Be S Be S Be S Be S Be S Be S Be S Be S Be S Be S Be S Be S Be S Be S Be S Be S Be S Be S Be S Be S Be S Be S Be S Be S Be S Be S Be S Be S Be S Be S Be S Be S Be S Be S Be S Be S Be S Be S Be S Be S Be S Be S Be S Be S Be S Be S Be S Be S Be S Be S Be S Be S Be S Be S Be S Be S Be S Be S", "substrate_atoms": 200, "positions_from_the_learned_potential_A": [[2.89, 2.3, 6.99], [6.27, 4.74, 7.35], [4.39, 2.21, 7.76], [6.03, 1.92, 7.09], [2.37, 5.06, 7.77], [-0.4, 4.88, 7.7], [1.13, 3.18, 7.86], [0.95, 6.58, 8.19], [4.17, 7.96, 8.4], [7.53, 1.71, 8.08], [9.15, 1.07, 7.99], [2.61, 8.51, 8.1], [7.46, 6.0, 8.44], [4.8, 3.78, 8.52], [4.73, 6.34, 8.33], [7.62, 3.45, 8.53], [0.26, 8.62, 9.07], [1.24, 1.22, 9.08], [10.16, 0.24, 9.28], [-1.57, 4.86, 9.13], [3.47, 4.93, 9.2], [1.76, 9.61, 9.32], [6.73, 1.01, 9.54], [5.3, 8.72, 9.45], [2.34, 3.56, 9.89], [-0.52, 6.25, 9.95], [-0.54, 3.62, 10.08], [2.37, 6.26, 10.06], [-2.57, 8.49, 10.14], [4.19, 1.4, 9.55], [6.21, 6.73, 10.19], [6.19, 3.14, 10.35], [2.49, 1.82, 10.11], [-0.86, 7.96, 10.22], [4.67, 4.9, 10.76], [7.5, 4.93, 10.79], [2.14, 9.02, 11.01], [9.82, 0.8, 11.0], [0.88, 4.87, 11.3], [7.76, 0.02, 11.43], [2.6, 7.35, 11.41], [9.49, 2.49, 11.36], [4.29, 7.56, 11.81], [7.8, 2.3, 11.83], [-0.49, 8.42, 11.93], [2.28, 1.38, 11.84], [4.28, 0.58, 12.44], [-2.61, 9.16, 12.36], [7.79, 5.51, 12.41], [4.31, 4.3, 12.37], [5.27, 2.79, 12.41], [6.8, 6.98, 12.44], [0.14, 3.12, 12.64], [1.59, 6.66, 12.64], [-0.89, 5.78, 12.78], [2.62, 4.0, 12.78], [5.65, 9.19, 13.3], [6.45, 0.59, 13.3], [6.92, 2.45, 13.47], [1.73, 2.45, 13.47], [5.19, 7.34, 13.47], [-0.0, 7.34, 13.47], [4.72, 5.48, 13.64], [7.38, 4.3, 13.64], [0.89, 8.89, 14.16], [0.84, 0.89, 14.16], [3.32, 1.77, 14.3], [-1.59, 8.01, 14.3], [8.51, 2.06, 14.47], [3.6, 7.72, 14.47], [-0.86, 4.28, 14.53], [2.59, 5.5, 14.53], [2.59, 9.17, 14.53], [9.51, 0.61, 14.53], [0.47, 6.26, 14.99], [1.26, 3.52, 14.99], [6.08, 7.16, 15.16], [6.02, 2.62, 15.16], [2.59, -0.0, 15.59], [6.05, 4.89, 15.59], [7.78, 7.34, 15.59], [4.32, 2.45, 15.59], [8.18, 5.67, 16.01], [3.92, 4.11, 16.01], [9.21, 0.08, 16.18], [2.9, 9.7, 16.18], [4.32, 7.95, 16.64], [7.78, 1.83, 16.64], [0.86, 3.06, 16.64], [0.86, 6.72, 16.64], [2.57, 6.26, 16.7], [-0.84, 3.52, 16.7], [4.02, 1.28, 16.87], [-2.29, 8.51, 16.87], [1.17, 1.36, 17.01], [0.56, 8.42, 17.01], [7.05, 3.83, 17.54], [5.05, 5.95, 17.54], [3.46, 4.89, 17.7], [5.19, -0.0, 17.7], [0.0, 0.0, 17.7], [-1.73, 4.89, 17.7], [-0.14, 5.95, 17.87], [1.87, 3.83, 17.87], [5.75, 8.42, 18.39], [6.35, 1.36, 18.39], [2.9, 8.51, 18.54], [9.21, 1.28, 18.54], [4.35, 3.52, 18.7], [7.75, 6.26, 18.7], [2.59, 1.83, 18.76], [-0.86, 7.95, 18.76], [6.05, 6.72, 18.76], [6.05, 3.06, 18.76], [-2.29, 9.7, 19.22], [4.02, 0.08, 19.22], [-1.26, 4.11, 19.39], [2.99, 5.67, 19.39], [4.32, 9.78, 19.82], [0.86, 4.89, 19.82], [-0.86, 2.45, 19.82], [2.59, 7.34, 19.82], [0.84, 2.62, 20.25], [0.89, 7.16, 20.25], [6.45, 3.52, 20.42], [5.65, 6.26, 20.42], [7.78, 5.5, 20.88], [4.32, 4.28, 20.88], [4.32, 0.61, 20.88], [-2.59, 9.17, 20.88], [-1.59, 7.72, 20.94], [3.32, 2.06, 20.94], [3.6, 8.01, 21.11], [8.51, 1.77, 21.11], [6.02, 0.89, 21.25], [6.08, 8.89, 21.25], [2.2, 4.3, 21.77], [-0.47, 5.48, 21.77], [-0.0, 7.34, 21.94], [5.19, 7.34, 21.94], [1.73, 2.45, 21.94], [6.92, 2.45, 21.94], [1.26, 0.59, 22.11], [0.47, 9.19, 22.11], [7.83, 3.96, 22.64], [4.29, 5.8, 22.63], [6.81, 6.6, 22.79], [5.31, 3.09, 22.79], [1.58, 6.96, 22.95], [0.12, 2.79, 22.96], [2.59, 9.11, 23.01], [9.45, 0.65, 23.0], [-0.84, 4.27, 23.01], [2.59, 5.52, 23.0], [7.32, 1.33, 23.55], [4.78, 8.45, 23.34], [2.6, 2.31, 23.58], [-0.84, 7.57, 23.69], [6.15, 4.77, 24.11], [2.48, 0.04, 23.9], [4.26, 2.5, 24.08], [-2.52, 7.25, 24.06], [4.47, 0.8, 24.58], [-3.03, 8.93, 24.34], [2.37, 4.98, 24.66], [-0.5, 4.84, 24.64], [0.94, 3.11, 25.14], [0.98, 6.68, 25.29], [4.53, 7.75, 24.89], [7.67, 1.66, 25.29], [9.38, 1.18, 25.31], [2.84, 8.23, 25.07], [7.57, 6.06, 25.34], [4.73, 3.51, 25.45], [4.86, 6.13, 25.43], [7.49, 3.41, 25.62], [0.58, 8.68, 26.57], [1.65, 0.98, 25.96], [-3.38, 9.63, 26.0], [-1.55, 4.87, 26.26], [3.5, 4.91, 26.29], [4.64, 0.53, 26.33], [6.36, 0.96, 26.41], [5.31, 8.55, 26.27], [2.45, 3.44, 26.7], [-0.59, 6.33, 26.87], [-0.49, 3.5, 26.83], [2.54, 6.36, 26.94], [-2.51, 8.37, 26.94], [3.94, 1.3, 27.85], [6.35, 6.69, 27.17], [6.14, 3.13, 27.4], [2.24, 1.94, 27.52], [-0.87, 7.97, 27.39], [4.72, 5.03, 27.77], [7.61, 4.97, 27.81], [0.68, 1.39, 28.33], [3.23, 8.31, 27.29], [-0.76, 2.46, 28.17], [8.06, 1.66, 28.33], [0.79, 9.7, 46.28], [5.97, 3.88, 46.77], [5.98, 2.71, 45.03], [4.25, 1.49, 44.98], [4.24, 0.26, 43.25], [5.97, 3.93, 43.27], [5.97, 2.71, 41.56], [4.24, 1.49, 41.56], [4.25, 0.26, 39.84], [5.97, 3.94, 39.84], [5.97, 2.71, 38.12], [4.24, 1.49, 38.12], [4.25, 0.26, 36.4], [5.97, 3.94, 36.4], [5.97, 2.71, 34.68], [4.24, 1.49, 34.68], [4.23, 0.24, 32.96], [5.96, 3.98, 33.05], [5.98, 2.6, 31.5], [4.2, 1.49, 31.28], [4.16, 0.51, 29.35], [6.02, 3.79, 29.91], [4.24, 4.81, 46.28], [5.97, 8.77, 46.77], [5.98, 7.6, 45.03], [4.25, 6.38, 44.98], [4.24, 5.15, 43.25], [5.97, 8.82, 43.27], [5.97, 7.6, 41.56], [4.24, 6.38, 41.56], [4.25, 5.16, 39.84], [5.97, 8.83, 39.84], [5.97, 7.6, 38.12], [4.24, 6.38, 38.12], [4.25, 5.16, 36.4], [5.97, 8.83, 36.4], [5.97, 7.6, 34.68], [4.24, 6.38, 34.68], [4.23, 5.21, 32.9], [5.98, 8.77, 32.95], [5.93, 7.6, 31.16], [4.21, 6.38, 31.07], [4.34, 4.83, 29.28], [5.86, 8.78, 29.42], [4.24, 9.7, 46.28], [-0.95, 3.88, 46.77], [-0.94, 2.71, 45.03], [7.7, 1.49, 44.98], [7.7, 0.26, 43.25], [-0.94, 3.93, 43.27], [-0.94, 2.71, 41.56], [7.7, 1.49, 41.56], [7.7, 0.26, 39.84], [-0.94, 3.94, 39.84], [-0.94, 2.71, 38.12], [7.7, 1.49, 38.12], [7.7, 0.26, 36.4], [-0.94, 3.94, 36.4], [-0.94, 2.71, 34.68], [7.7, 1.49, 34.68], [7.74, 0.21, 33.02], [-0.93, 4.0, 33.05], [-0.9, 2.66, 31.49], [7.76, 1.49, 31.4], [7.81, 0.63, 29.48], [-0.82, 3.93, 29.85], [7.7, 4.81, 46.28], [-0.95, 8.77, 46.77], [-0.94, 7.6, 45.03], [7.7, 6.38, 44.98], [7.7, 5.15, 43.25], [-0.94, 8.82, 43.27], [-0.94, 7.6, 41.56], [7.7, 6.38, 41.56], [7.7, 5.16, 39.84], [-0.94, 8.83, 39.84], [-0.94, 7.6, 38.12], [7.7, 6.38, 38.12], [7.7, 5.16, 36.4], [-0.94, 8.83, 36.4], [-0.94, 7.6, 34.68], [7.7, 6.38, 34.68], [7.69, 5.2, 32.91], [-0.94, 8.79, 32.95], [-0.96, 7.59, 31.2], [7.7, 6.39, 31.08], [7.73, 4.87, 29.39], [-0.93, 8.89, 29.49], [-2.67, 9.7, 46.28], [2.51, 3.88, 46.77], [2.52, 2.71, 45.03], [0.79, 1.49, 44.98], [0.79, 0.26, 43.25], [2.51, 3.93, 43.27], [2.52, 2.71, 41.56], [0.79, 1.49, 41.56], [0.79, 0.26, 39.84], [2.51, 3.94, 39.84], [2.52, 2.71, 38.12], [0.79, 1.49, 38.12], [0.79, 0.26, 36.4], [2.51, 3.94, 36.4], [2.52, 2.71, 34.68], [0.79, 1.49, 34.68], [0.78, 0.21, 33.0], [2.51, 3.97, 32.99], [2.5, 2.68, 31.34], [0.78, 1.42, 31.33], [0.68, 0.29, 29.49], [2.53, 3.75, 29.56], [0.79, 4.81, 46.28], [2.51, 8.77, 46.77], [2.52, 7.6, 45.03], [0.79, 6.38, 44.98], [0.79, 5.15, 43.25], [2.51, 8.82, 43.27], [2.52, 7.6, 41.56], [0.79, 6.38, 41.56], [0.79, 5.16, 39.84], [2.51, 8.83, 39.84], [2.52, 7.6, 38.12], [0.79, 6.38, 38.12], [0.79, 5.16, 36.4], [2.51, 8.83, 36.4], [2.52, 7.6, 34.68], [0.79, 6.38, 34.68], [0.81, 5.19, 32.98], [2.53, 8.82, 32.98], [2.57, 7.7, 31.2], [0.84, 6.47, 31.22], [0.95, 4.88, 29.98], [2.48, 9.19, 29.6]], "relaxed_positions_A": [[2.89, 2.3, 6.99], [6.27, 4.74, 7.35], [4.39, 2.21, 7.76], [6.03, 1.92, 7.09], [2.37, 5.06, 7.77], [-0.4, 4.88, 7.7], [1.13, 3.18, 7.86], [0.95, 6.58, 8.19], [4.17, 7.96, 8.4], [7.53, 1.71, 8.08], [9.15, 1.07, 7.99], [2.61, 8.51, 8.1], [7.46, 6.0, 8.44], [4.8, 3.78, 8.52], [4.73, 6.34, 8.33], [7.62, 3.45, 8.53], [0.26, 8.62, 9.07], [1.24, 1.22, 9.08], [10.16, 0.24, 9.28], [-1.57, 4.86, 9.13], [3.47, 4.93, 9.2], [1.76, 9.61, 9.32], [6.73, 1.01, 9.54], [5.3, 8.72, 9.45], [2.34, 3.56, 9.89], [-0.52, 6.25, 9.95], [-0.54, 3.62, 10.08], [2.37, 6.26, 10.06], [-2.57, 8.49, 10.14], [4.19, 1.4, 9.55], [6.21, 6.73, 10.19], [6.19, 3.14, 10.35], [2.49, 1.82, 10.11], [-0.86, 7.96, 10.22], [4.67, 4.9, 10.76], [7.5, 4.93, 10.79], [2.14, 9.02, 11.01], [9.82, 0.8, 11.0], [0.88, 4.87, 11.3], [7.76, 0.02, 11.43], [2.6, 7.35, 11.41], [9.49, 2.49, 11.36], [4.29, 7.56, 11.81], [7.8, 2.3, 11.83], [-0.49, 8.42, 11.93], [2.28, 1.38, 11.84], [4.28, 0.58, 12.44], [-2.61, 9.16, 12.36], [7.79, 5.51, 12.41], [4.31, 4.3, 12.37], [5.27, 2.79, 12.41], [6.8, 6.98, 12.44], [0.14, 3.12, 12.64], [1.59, 6.66, 12.64], [-0.89, 5.78, 12.78], [2.62, 4.0, 12.78], [5.65, 9.19, 13.3], [6.45, 0.59, 13.3], [6.92, 2.45, 13.47], [1.73, 2.45, 13.47], [5.19, 7.34, 13.47], [0.0, 7.34, 13.47], [4.72, 5.48, 13.64], [7.38, 4.3, 13.64], [0.89, 8.89, 14.16], [0.84, 0.89, 14.16], [3.32, 1.77, 14.3], [-1.59, 8.01, 14.3], [8.51, 2.06, 14.47], [3.6, 7.72, 14.47], [-0.86, 4.28, 14.53], [2.59, 5.5, 14.53], [2.59, 9.17, 14.53], [9.51, 0.61, 14.53], [0.47, 6.26, 14.99], [1.26, 3.52, 14.99], [6.08, 7.16, 15.16], [6.02, 2.62, 15.16], [2.59, 0.0, 15.59], [6.05, 4.89, 15.59], [7.78, 7.34, 15.59], [4.32, 2.45, 15.59], [8.18, 5.67, 16.01], [3.92, 4.11, 16.01], [9.21, 0.08, 16.18], [2.9, 9.7, 16.18], [4.32, 7.95, 16.64], [7.78, 1.83, 16.64], [0.86, 3.06, 16.64], [0.86, 6.72, 16.64], [2.57, 6.26, 16.7], [-0.84, 3.52, 16.7], [4.02, 1.28, 16.87], [-2.29, 8.51, 16.87], [1.17, 1.36, 17.01], [0.56, 8.42, 17.01], [7.05, 3.83, 17.54], [5.05, 5.95, 17.54], [3.46, 4.89, 17.7], [5.19, 0.0, 17.7], [0.0, 0.0, 17.7], [-1.73, 4.89, 17.7], [-0.14, 5.95, 17.87], [1.87, 3.83, 17.87], [5.75, 8.42, 18.39], [6.35, 1.36, 18.39], [2.9, 8.51, 18.54], [9.21, 1.28, 18.54], [4.35, 3.52, 18.7], [7.75, 6.26, 18.7], [2.59, 1.83, 18.76], [-0.86, 7.95, 18.76], [6.05, 6.72, 18.76], [6.05, 3.06, 18.76], [-2.29, 9.7, 19.22], [4.02, 0.08, 19.22], [-1.26, 4.11, 19.39], [2.99, 5.67, 19.39], [4.32, 9.78, 19.82], [0.86, 4.89, 19.82], [-0.86, 2.45, 19.82], [2.59, 7.34, 19.82], [0.84, 2.62, 20.25], [0.89, 7.16, 20.25], [6.45, 3.52, 20.42], [5.65, 6.26, 20.42], [7.78, 5.5, 20.88], [4.32, 4.28, 20.88], [4.32, 0.61, 20.88], [-2.59, 9.17, 20.88], [-1.59, 7.72, 20.94], [3.32, 2.06, 20.94], [3.6, 8.01, 21.11], [8.51, 1.77, 21.11], [6.02, 0.89, 21.25], [6.08, 8.89, 21.25], [2.2, 4.3, 21.77], [-0.47, 5.48, 21.77], [0.0, 7.34, 21.94], [5.19, 7.34, 21.94], [1.73, 2.45, 21.94], [6.92, 2.45, 21.94], [1.26, 0.59, 22.11], [0.47, 9.19, 22.11], [7.83, 3.96, 22.64], [4.3, 5.8, 22.63], [6.81, 6.6, 22.79], [5.3, 3.09, 22.79], [1.58, 6.96, 22.94], [0.12, 2.79, 22.96], [2.59, 9.11, 23.02], [9.46, 0.65, 23.0], [-0.84, 4.27, 23.02], [2.59, 5.52, 23.0], [7.32, 1.34, 23.55], [4.79, 8.44, 23.35], [2.6, 2.31, 23.58], [-0.84, 7.56, 23.68], [6.15, 4.77, 24.12], [2.48, 0.03, 23.9], [4.26, 2.5, 24.09], [-2.52, 7.25, 24.05], [4.47, 0.8, 24.58], [-3.03, 8.93, 24.34], [2.38, 4.98, 24.66], [-0.5, 4.84, 24.64], [0.95, 3.12, 25.15], [0.98, 6.67, 25.29], [4.53, 7.75, 24.89], [7.66, 1.67, 25.28], [9.38, 1.17, 25.31], [2.83, 8.23, 25.07], [7.57, 6.07, 25.34], [4.73, 3.51, 25.46], [4.86, 6.13, 25.43], [7.49, 3.41, 25.62], [0.58, 8.68, 26.57], [1.65, 0.99, 25.96], [-3.38, 9.63, 26.0], [-1.56, 4.87, 26.26], [3.5, 4.91, 26.28], [4.64, 0.53, 26.33], [6.37, 0.96, 26.4], [5.31, 8.56, 26.28], [2.45, 3.44, 26.7], [-0.59, 6.34, 26.87], [-0.49, 3.51, 26.83], [2.52, 6.35, 26.95], [-2.51, 8.37, 26.95], [3.95, 1.3, 27.85], [6.35, 6.69, 27.18], [6.14, 3.12, 27.4], [2.24, 1.94, 27.52], [-0.87, 7.97, 27.39], [4.72, 5.03, 27.77], [7.61, 4.97, 27.81], [0.69, 1.4, 28.33], [3.22, 8.28, 27.29], [-0.76, 2.45, 28.16], [8.06, 1.68, 28.35], [0.79, 9.7, 46.31], [5.98, 3.88, 46.8], [5.98, 2.71, 45.06], [4.25, 1.49, 45.01], [4.25, 0.26, 43.28], [5.98, 3.93, 43.31], [5.98, 2.71, 41.59], [4.25, 1.49, 41.59], [4.25, 0.26, 39.87], [5.98, 3.93, 39.87], [5.98, 2.71, 38.15], [4.25, 1.49, 38.15], [4.25, 0.26, 36.43], [5.98, 3.93, 36.43], [5.98, 2.71, 34.71], [4.25, 1.49, 34.71], [4.23, 0.24, 32.98], [5.96, 3.98, 33.07], [5.98, 2.61, 31.51], [4.2, 1.49, 31.3], [4.16, 0.51, 29.35], [6.02, 3.8, 29.92], [4.25, 4.81, 46.31], [5.98, 8.77, 46.8], [5.98, 7.6, 45.06], [4.25, 6.38, 45.01], [4.25, 5.15, 43.28], [5.98, 8.82, 43.31], [5.98, 7.6, 41.59], [4.25, 6.38, 41.59], [4.25, 5.15, 39.87], [5.98, 8.82, 39.87], [5.98, 7.6, 38.15], [4.25, 6.38, 38.15], [4.25, 5.15, 36.43], [5.98, 8.82, 36.43], [5.98, 7.6, 34.71], [4.25, 6.38, 34.71], [4.23, 5.21, 32.92], [5.98, 8.77, 32.97], [5.93, 7.61, 31.17], [4.22, 6.38, 31.09], [4.33, 4.82, 29.28], [5.87, 8.79, 29.43], [4.25, 9.7, 46.31], [-0.94, 3.88, 46.8], [-0.94, 2.71, 45.06], [7.71, 1.49, 45.01], [7.71, 0.26, 43.28], [-0.94, 3.93, 43.31], [-0.94, 2.71, 41.59], [7.71, 1.49, 41.59], [7.71, 0.26, 39.87], [-0.94, 3.93, 39.87], [-0.94, 2.71, 38.15], [7.71, 1.49, 38.15], [7.71, 0.26, 36.43], [-0.94, 3.93, 36.43], [-0.94, 2.71, 34.71], [7.71, 1.49, 34.71], [7.74, 0.21, 33.04], [-0.93, 3.99, 33.07], [-0.91, 2.66, 31.5], [7.76, 1.49, 31.42], [7.82, 0.64, 29.48], [-0.82, 3.93, 29.85], [7.71, 4.81, 46.31], [-0.94, 8.77, 46.8], [-0.94, 7.6, 45.06], [7.71, 6.38, 45.01], [7.71, 5.15, 43.28], [-0.94, 8.82, 43.31], [-0.94, 7.6, 41.59], [7.71, 6.38, 41.59], [7.71, 5.15, 39.87], [-0.94, 8.82, 39.87], [-0.94, 7.6, 38.15], [7.71, 6.38, 38.15], [7.71, 5.15, 36.43], [-0.94, 8.82, 36.43], [-0.94, 7.6, 34.71], [7.71, 6.38, 34.71], [7.69, 5.2, 32.94], [-0.94, 8.78, 32.97], [-0.96, 7.6, 31.22], [7.7, 6.39, 31.1], [7.73, 4.86, 29.39], [-0.93, 8.9, 29.5], [-2.67, 9.7, 46.31], [2.52, 3.88, 46.8], [2.52, 2.71, 45.06], [0.79, 1.49, 45.01], [0.79, 0.26, 43.28], [2.52, 3.93, 43.31], [2.52, 2.71, 41.59], [0.79, 1.49, 41.59], [0.79, 0.26, 39.87], [2.52, 3.93, 39.87], [2.52, 2.71, 38.15], [0.79, 1.49, 38.15], [0.79, 0.26, 36.43], [2.52, 3.93, 36.43], [2.52, 2.71, 34.71], [0.79, 1.49, 34.71], [0.78, 0.21, 33.02], [2.51, 3.96, 33.01], [2.5, 2.68, 31.35], [0.78, 1.42, 31.34], [0.68, 0.3, 29.49], [2.53, 3.75, 29.57], [0.79, 4.81, 46.31], [2.52, 8.77, 46.8], [2.52, 7.6, 45.06], [0.79, 6.38, 45.01], [0.79, 5.15, 43.28], [2.52, 8.82, 43.31], [2.52, 7.6, 41.59], [0.79, 6.38, 41.59], [0.79, 5.15, 39.87], [2.52, 8.82, 39.87], [2.52, 7.6, 38.15], [0.79, 6.38, 38.15], [0.79, 5.15, 36.43], [2.52, 8.82, 36.43], [2.52, 7.6, 34.71], [0.79, 6.38, 34.71], [0.81, 5.19, 33.01], [2.53, 8.82, 33.0], [2.58, 7.7, 31.21], [0.84, 6.46, 31.22], [0.95, 4.88, 29.96], [2.48, 9.2, 29.6]], "largest_force_eV_per_A": 0.033}, "notes_on_the_results": {"warnings": ["Y₃Al₅O₁₂'s bare levels, and so the dipole, are those of its partly filled plane, and may be far from a real surface's. So may the line-up, where the crystals hardly bond.", "The joined cell has rearranged, moving an atom of Y in Y₃Al₅O₁₂ by 2.1 Å, and another search could end elsewhere.", "Alone, the slab of Y₃Al₅O₁₂ has rearranged, moving an atom of O by 2.8 Å. Its bare levels are that slab's, and the work is measured against it.", "The method joins the film to the table's slab again only where under 0.5 J/m² of work is left, so this joined cell is the search's own, and may not be the lowest. A lower one would have a higher work, and could have another line-up and dipole.", "The comparison with measurements had each search's own bare slabs and joined cell, so it doesn't test a work that is found this way."]}, "run_times": ["structure search with the learned potential PET-MAD and D3 (332 atoms): 1,542 s on 16 vCPUs (AMD EPYC).", "r²SCAN+rVV10 potentials and edges of a bulk crystal in our DFT code, 2 runs (2 to 80 atoms): 4 to 13 s each on 16 vCPUs (AMD EPYC).", "HSE06 band edges of a bulk crystal in our DFT code (80 atoms): 28 s on 60 vCPUs (AMD EPYC).", "HSE06 band edges of a bulk crystal in our DFT code (2 atoms): 6 s on 16 vCPUs (AMD EPYC).", "r²SCAN+rVV10 relaxation of a slab in our DFT code, 3 runs (132 to 332 atoms): 61 to 605 s each on 16 vCPUs (AMD EPYC, Intel Xeon).", "r²SCAN+rVV10 single point of a slab in our DFT code, 3 runs (132 to 332 atoms): 48 to 185 s each on 16 vCPUs (AMD EPYC, Intel Xeon).", "r²SCAN+rVV10 single point of the table's slab in our DFT code (200 atoms): 101 s on 16 vCPUs (AMD EPYC).", "HSE06 band edges of Y₃Al₅O₁₂, at listed points and over the zone, in our DFT code (80 atoms): 61 s on 16 vCPUs (AMD EPYC).", "HSE06 band edges of BeS, at listed points and over the zone, in our DFT code (2 atoms): 8 s on 16 vCPUs (AMD EPYC)."]}